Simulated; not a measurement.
{"material": "Pnna GeAsSe(001) on Fm-3m PrN(100)", "family": "junctions of semiconductors and insulators", "design": {"substrate": "PrN", "film": "GeAsSe", "fit": 1}, "method": "One abrupt interface between two stoichiometric slabs in vacuum, at 0 K, with the film strained to the substrate. Indices are on the axes of each space group's standard setting. Each crystal was relaxed beforehand in r²SCAN+rVV10 in VASP. The learned potential PET-MAD ranked its faces and endings, and with D3 chose the arrangement, and but for magnetic metals and some other magnets set the film's thinning and inner displacements and each slab's far face, which DFT holds as they are. r²SCAN+rVV10 in our DFT code (PAW, 480 eV, dipole correction) relaxed up to 6 Å on each side of the interface, and the same atoms of each slab alone, for up to three pairs of endings. The values are those of the pair with the highest work of separation less the cost of its two cuts, which is the potential's less what the bare slabs gain in DFT. Band edges are those of the unstrained bulk crystals in HSE06, plus any spin–orbit shift from r²SCAN in VASP, lined up by the atoms' potentials in each slab's middle, and followed to the interface along any field there.", "check_against_measurements": {"summary": "The valence offsets were compared with published measurements on 103 pairs, whatever face was measured, and the conduction offsets on 40, many of them derived from measured gaps. They were 0.91 and 0.93 eV off (root mean square). Half of the valence offsets were within 0.38 eV, but 19 missed by over 1 eV, and the worst by 3.9 eV. Sorted afterwards, those with a face that is said to be made neutral by a partly filled plane, or with a warning of a field, did no better than predicting no change, and those with a gap of over 6 eV were about 1.2 eV off. The work and the dipole are unchecked. About a fifth of the library was added after this comparison: most of its magnets, ordered alloys and semimetals, every crystal of over 24 atoms, and those with Pr, Nd or a noble gas.", "properties": {"valence offset": {"bar": "missed, with a mean error in a change of 0.92 eV, against a bar of 0.35 and 1.76 for predicting no change", "least_change_taken_as_resolved": "0.95 eV"}, "conduction offset": {"bar": "missed, with a mean error in a change of 0.70 eV, against a bar of 0.35 and 1.42 for predicting no change", "least_change_taken_as_resolved": "0.95 eV"}}}, "warnings": ["The 4f electrons of Pr are held in the core, as for a trivalent atom, by pslibrary's PAW files with an added f projector that was set by agreement with VASP.", "In real PrN, 4f levels can lie inside this gap, which may then be narrower, and neither code has them.", "Nothing tests how far the two crystals would react in time, or whether this interface could be grown. Other faces, endings or oxygen contents can give very different values."], "caution": "Some of these results are doubtful; see the notes after them.", "substrate": {"formula": "PrN", "space_group": "Fm-3m", "lattice_lengths_A": [5.202, 5.202, 5.202], "face": "(100)", "cells_in_the_ending": 1, "outer_planes_before_relaxing": "PrN, PrN at 2.6 Å", "on_the_relaxed_bare_face": "each element's outermost atom lies at a depth of 0.0 Å for Pr and 0.1 Å for N", "hse06_gap_eV": 0.42, "r2scan_rvv10_gap_without_spin_orbit_coupling_eV": 0.06, "spin_orbit_coupling_included": true, "bare_ionisation_energy_eV": 3.6, "bare_electron_affinity_eV": 3.18}, "film": {"formula": "GeAsSe", "space_group": "Pnna", "lattice_lengths_A": [5.091, 10.189, 11.843], "face": "(001)", "cells_in_the_ending": 1, "outer_planes_before_relaxing": "As₂Se₂, Ge₃ at 1.6 Å, Ge at 1.8 Å", "on_the_relaxed_bare_face": "each element's outermost atom lies at a depth of 0.0 Å for Se, 0.3 Å for As and 1.5 Å for Ge", "note": "The lattice lengths are the unstrained crystal's, and the bare levels the strained film's.", "hse06_gap_eV": 2.28, "r2scan_rvv10_gap_without_spin_orbit_coupling_eV": 1.83, "spin_orbit_coupling_included": true, "bare_ionisation_energy_eV": 6.09, "bare_electron_affinity_eV": 3.81}, "fit": "1 cell of GeAsSe(001) on 4 of PrN(100), with [100] along [001], in 54.1 Å² and 120 atoms; the film is strained by +2.2% and +2.1% in the plane and −2.1% along its normal", "values": {"valence_offset_eV": -1.54, "conduction_offset_eV": 0.32, "work_of_separation_J_per_m2": 0.6, "shortest_distance_across_A": 3.21, "interface_dipole_eV": 0.95, "alignment": "straddling (type I), with the lower conduction edge in PrN and the higher valence edge in PrN"}, "standard_errors": {}, "definitions": {"valence_offset_eV": "The film's valence edge less the substrate's.", "conduction_offset_eV": "The film's conduction edge less the substrate's.", "work_of_separation_J_per_m2": "The energy to part the interface into two relaxed slabs, with the film still strained.", "shortest_distance_across_A": "The shortest distance between an atom of the substrate and one of the film.", "interface_dipole_eV": "How far joining raises the film's levels against the substrate's, from where a common vacuum level puts them."}, "search": ["the learned potential PET-MAD, with D3's dispersion, relaxed 32 placings, and has a work of separation of 0.82 J/m² for this one", "PrN ends, before relaxing and in one cell of its face, in PrN, PrN at 2.6 Å", "GeAsSe ends, before relaxing and in one cell of its face, in As₂Se₂, Ge₃ at 1.6 Å, Ge at 1.8 Å", "the potential has no spin, and was given La in place of Pr"], "other_endings": [], "bonding": "shortest distance across 3.21 Å (Se–Pr, the film's atom first); contacts within 1.17 times their covalent radii and 0.7 Å of both atoms' shortest: Se–Pr 7.4 per nm² at 3.21–3.45 Å, As–Pr 3.7 per nm² at 3.39 Å", "structure": {"cell_A": [[3.679, 3.679, 0.0], [-7.357, 7.357, 0.0], [0.0, 0.0, 57.6]], "symbols": "Pr N Pr N Pr N Pr N Pr N Pr N Pr N Pr N Pr N Pr N Pr N Pr N Pr N Pr N Pr N Pr N Pr N Pr N Pr N Pr N Pr N Pr N Pr N Pr N Pr N Pr N Pr N Pr N Pr N Pr N Pr N Pr N Pr N Pr N Pr N Pr N Se Se As As Ge Ge Ge Ge As As Se Se Se Se As As Ge Ge Ge Ge As As Se Se Se Se As As Ge Ge Ge Ge As As Se Se Se Se As As Ge Ge Ge Ge As As Se Se", "substrate_atoms": 72, "positions_from_the_learned_potential_A": [[-3.68, 3.68, 6.61], [-1.84, 5.51, 6.72], [-1.84, 5.52, 9.18], [-0.0, 7.36, 9.09], [-0.0, 7.36, 11.81], [-1.84, 5.52, 11.81], [-1.84, 5.52, 14.41], [-3.68, 7.36, 14.41], [-3.68, 3.68, 17.01], [-1.84, 5.52, 17.01], [-1.84, 5.52, 19.61], [-0.0, 3.68, 19.61], [-3.68, 3.68, 22.22], [-1.84, 5.52, 22.22], [-1.82, 5.51, 24.85], [-3.68, 3.68, 24.88], [-3.67, 3.71, 27.47], [-1.84, 5.51, 27.26], [-3.68, 7.36, 6.61], [-1.84, 9.19, 6.72], [-5.52, 5.52, 9.18], [-3.68, 7.36, 9.09], [-3.68, 7.36, 11.81], [-1.84, 9.2, 11.81], [-1.84, 9.2, 14.41], [-3.68, 11.04, 14.41], [-3.68, 7.36, 17.01], [-5.52, 5.52, 17.01], [-1.84, 9.2, 19.61], [-0.0, 7.36, 19.61], [-3.68, 7.36, 22.22], [-1.84, 9.2, 22.22], [-1.84, 9.19, 24.84], [-3.68, 7.36, 24.87], [-3.68, 7.35, 27.43], [-5.52, 5.52, 27.25], [-7.36, 7.36, 6.61], [-5.52, 9.19, 6.72], [-5.52, 9.2, 9.18], [3.68, 3.68, 9.09], [3.68, 3.68, 11.81], [1.84, 1.84, 11.81], [1.84, 1.84, 14.41], [-0.0, 3.68, 14.41], [0.0, 0.0, 17.01], [-5.52, 9.2, 17.01], [1.84, 1.84, 19.61], [-3.68, 7.36, 19.61], [0.0, 0.0, 22.22], [1.84, 1.84, 22.22], [1.82, 1.84, 24.86], [-3.68, 11.03, 24.88], [-3.68, 10.99, 27.47], [1.85, 1.86, 27.26], [0.0, 3.68, 6.61], [1.84, 5.51, 6.72], [-1.84, 1.84, 9.18], [-0.0, 3.68, 9.09], [-0.0, 3.68, 11.81], [1.84, 5.52, 11.81], [-1.84, 1.84, 14.41], [-0.0, 7.36, 14.41], [0.0, 3.68, 17.01], [-1.84, 1.84, 17.01], [1.84, 5.52, 19.61], [3.68, 3.68, 19.61], [0.0, 3.68, 22.22], [1.84, 5.52, 22.22], [1.84, 5.51, 24.87], [0.0, 3.68, 24.87], [-0.0, 3.67, 27.55], [-1.83, 1.86, 27.26], [1.78, 3.17, 50.99], [-1.8, 4.14, 50.99], [-1.84, 7.95, 50.7], [-5.52, 6.73, 50.7], [-0.01, 3.66, 49.52], [-3.5, 3.85, 49.33], [-3.87, 10.82, 49.33], [-3.68, 7.34, 49.12], [0.59, 5.51, 47.95], [-0.61, 1.8, 47.95], [-4.21, 9.13, 47.67], [-3.16, 5.54, 47.67], [-1.35, 7.4, 45.13], [-6.01, 7.26, 45.14], [1.23, 3.64, 44.92], [-1.25, 3.67, 44.92], [-1.84, 9.17, 43.64], [-5.69, 8.99, 43.52], [-1.67, 5.67, 43.5], [1.84, 5.49, 43.35], [-3.7, 8.58, 42.09], [-3.66, 6.09, 42.08], [0.05, 5.98, 41.87], [-0.05, 1.34, 41.87], [1.79, 3.2, 39.34], [-1.78, 4.15, 39.34], [-1.81, 7.95, 39.13], [-5.52, 6.76, 39.13], [0.01, 3.67, 37.86], [-3.5, 3.85, 37.7], [-3.85, 10.85, 37.71], [-3.67, 7.35, 37.57], [0.61, 5.53, 36.29], [-0.59, 1.82, 36.29], [-4.17, 9.12, 36.08], [-3.18, 5.58, 36.08], [-1.31, 7.42, 33.51], [-6.05, 7.29, 33.51], [1.26, 3.67, 33.38], [-1.26, 3.68, 33.39], [-1.84, 9.19, 32.05], [1.68, 1.7, 31.94], [-1.69, 5.65, 31.95], [1.84, 5.51, 31.82], [-3.69, 8.59, 30.53], [-3.67, 6.09, 30.53], [0.03, 5.81, 30.26], [-0.03, 1.54, 30.25]], "relaxed_positions_A": [[-3.68, 3.68, 6.61], [-1.84, 5.51, 6.72], [-1.84, 5.52, 9.18], [-0.0, 7.36, 9.09], [0.0, 7.36, 11.81], [-1.84, 5.52, 11.81], [-1.84, 5.52, 14.41], [-3.68, 7.36, 14.41], [-3.68, 3.68, 17.01], [-1.84, 5.52, 17.01], [-1.84, 5.52, 19.61], [0.0, 3.68, 19.61], [-3.68, 3.68, 22.22], [-1.84, 5.52, 22.22], [-1.82, 5.51, 24.83], [-3.67, 3.68, 24.87], [-3.68, 3.71, 27.39], [-1.83, 5.54, 27.25], [-3.68, 7.36, 6.61], [-1.84, 9.19, 6.72], [-5.52, 5.52, 9.18], [-3.68, 7.36, 9.09], [-3.68, 7.36, 11.81], [-1.84, 9.2, 11.81], [-1.84, 9.2, 14.41], [-3.68, 11.04, 14.41], [-3.68, 7.36, 17.01], [-5.52, 5.52, 17.01], [-1.84, 9.2, 19.61], [0.0, 7.36, 19.61], [-3.68, 7.36, 22.22], [-1.84, 9.2, 22.22], [-1.84, 9.2, 24.81], [-3.68, 7.36, 24.86], [-3.68, 7.35, 27.35], [-5.52, 5.53, 27.23], [-7.36, 7.36, 6.61], [-5.52, 9.19, 6.72], [-5.52, 9.2, 9.18], [3.68, 3.68, 9.09], [3.68, 3.68, 11.81], [1.84, 1.84, 11.81], [1.84, 1.84, 14.41], [0.0, 3.68, 14.41], [0.0, 0.0, 17.01], [-5.52, 9.2, 17.01], [1.84, 1.84, 19.61], [-3.68, 7.36, 19.61], [0.0, 0.0, 22.22], [1.84, 1.84, 22.22], [1.82, 1.85, 24.83], [-3.68, 11.03, 24.87], [-3.67, 11.0, 27.39], [1.83, 1.84, 27.25], [0.0, 3.68, 6.61], [1.84, 5.51, 6.72], [-1.84, 1.84, 9.18], [-0.0, 3.68, 9.09], [0.0, 3.68, 11.81], [1.84, 5.52, 11.81], [-1.84, 1.84, 14.41], [0.0, 7.36, 14.41], [0.0, 3.68, 17.01], [-1.84, 1.84, 17.01], [1.84, 5.52, 19.61], [3.68, 3.68, 19.61], [0.0, 3.68, 22.22], [1.84, 5.52, 22.22], [1.84, 5.52, 24.85], [-0.0, 3.68, 24.88], [-0.0, 3.67, 27.45], [-1.84, 1.85, 27.26], [1.78, 3.18, 50.97], [-1.81, 4.14, 50.97], [-1.85, 7.95, 50.68], [-5.53, 6.73, 50.68], [-0.02, 3.66, 49.5], [-3.5, 3.85, 49.31], [-3.88, 10.82, 49.31], [-3.69, 7.34, 49.1], [0.59, 5.51, 47.93], [-0.61, 1.8, 47.93], [-4.22, 9.13, 47.65], [-3.16, 5.55, 47.66], [-1.36, 7.4, 45.11], [-6.02, 7.26, 45.12], [1.23, 3.64, 44.9], [-1.25, 3.67, 44.9], [-1.84, 9.17, 43.63], [-5.7, 8.99, 43.5], [-1.67, 5.68, 43.49], [1.83, 5.5, 43.34], [-3.7, 8.58, 42.07], [-3.67, 6.1, 42.06], [0.05, 5.98, 41.85], [-0.06, 1.35, 41.86], [1.79, 3.2, 39.33], [-1.78, 4.15, 39.32], [-1.82, 7.95, 39.11], [-5.53, 6.76, 39.11], [0.01, 3.67, 37.84], [-3.5, 3.85, 37.69], [-3.85, 10.85, 37.69], [-3.67, 7.35, 37.55], [0.6, 5.53, 36.27], [-0.6, 1.82, 36.27], [-4.17, 9.12, 36.06], [-3.19, 5.58, 36.06], [-1.26, 7.39, 33.5], [-6.1, 7.31, 33.5], [1.25, 3.67, 33.31], [-1.24, 3.68, 33.31], [-1.84, 9.19, 32.07], [1.67, 1.68, 31.9], [-1.67, 5.67, 31.9], [1.84, 5.51, 31.72], [-3.68, 8.59, 30.5], [-3.68, 6.11, 30.5], [0.02, 5.79, 30.18], [-0.02, 1.56, 30.18]], "largest_force_eV_per_A": 0.024}, "notes_on_the_results": {"warnings": ["r²SCAN all but closes PrN's gap, so its edges are less sure."]}, "run_times": ["structure search with the learned potential PET-MAD and D3 (120 atoms): 287 s on 16 vCPUs (AMD EPYC).", "r²SCAN+rVV10 potentials and edges of a bulk crystal in our DFT code, 2 runs (2 to 24 atoms): 4 to 32 s each on 16 vCPUs (AMD EPYC, Intel Xeon).", "HSE06 band edges of a bulk crystal in our DFT code (2 atoms): 28 s on 16 vCPUs (AMD EPYC).", "HSE06 band edges of a bulk crystal in our DFT code (24 atoms): 33 s on 60 vCPUs (Intel Xeon).", "r²SCAN+rVV10 relaxation of a slab in our DFT code, 3 runs (48 to 120 atoms): 33 to 507 s each on 16 vCPUs (AMD EPYC, Intel Xeon).", "r²SCAN+rVV10 single point of a slab in our DFT code, 3 runs (48 to 120 atoms): 47 to 180 s each on 16 vCPUs (Intel Xeon)."]}